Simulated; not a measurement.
{"material": "Fm-3m Al(110) on C2/c VS₄(010)", "family": "metals on semiconductors and insulators", "design": {"substrate": "VS4", "film": "Al", "fit": 1}, "method": "One abrupt interface between two stoichiometric slabs in vacuum, at 0 K, with the film strained to the substrate. Indices are on the axes of each space group's standard setting. Each crystal was relaxed beforehand in r²SCAN+rVV10 in VASP. The learned potential PET-MAD ranked its faces and endings, and with D3 chose the arrangement, and but for magnetic metals and some other magnets set the film's thinning and inner displacements and each slab's far face, which DFT holds as they are. r²SCAN+rVV10 in our DFT code (PAW, 480 eV, dipole correction) relaxed up to 6 Å on each side of the interface, and the same atoms of each slab alone, for up to three pairs of endings. The values are those of the pair with the highest work of separation less the cost of its two cuts, which is the potential's less what the bare slabs gain in DFT. Band edges are those of the unstrained bulk crystals in HSE06, plus any spin–orbit shift from r²SCAN in VASP, lined up by the atoms' potentials in each slab's middle, and followed to the interface along any field there.", "check_against_measurements": {"summary": "The barriers were compared with published measurements on 249 pairs, whatever face was measured and with a pair's two barriers related by its measured gap, and were 0.45 eV off for electrons and 0.53 for holes (root mean square), with the largest misses on wide gaps. Their differences between two substrates under one metal beat predicting none, though for electrons only narrowly without the gaps of over 5 eV, but those between two metals on one substrate didn't: they were 0.44 eV off against 0.38, though 70% of those measured at 0.2 eV or more had the right sign. The works were compared with those of 62 pairs, mostly from liquid drops on ceramics or glass and then raised by 28% (the median by which the solid metals' calculated surface energies exceed their liquids' measured surface tensions), and were 0.76 J/m² too high on average, most of all on nitrides, SiC and diamond, and their differences were worse than predicting none (1.04 against 0.54 J/m²). The dipole is unchecked. Where two metals' barriers were calculated to differ by 0.65 eV or more, the measured difference was typically a third of that, so a ranking of metals is the calculation's, and may not hold in real contacts. The 25 electron barriers that were calculated at 0.6 eV or less, with 1.5 eV or more for holes, were 0.5 eV too low on average. About a fifth of the library was added after this comparison: most of its magnets, ordered alloys and semimetals, every crystal of over 24 atoms, and those with Pr, Nd or a noble gas. Eleven electron barriers with those metals, seven of them Cr's, were then 0.77 eV off, or 0.43 without Cr on BN, which was 2.2 eV too low. Three more were stopped unfinished.", "properties": {"electron barrier": {"bar": "missed, with an error in a change of substrate of 0.63 eV, against a bar of 0.40 and 1.31 for predicting no change", "least_change_taken_as_resolved": "0.65 eV"}, "hole barrier": {"bar": "missed, with an error in a change of substrate of 0.80 eV, against a bar of 0.40 and 1.71 for predicting no change", "least_change_taken_as_resolved": "0.8 eV"}}, "failed": {"a barrier's change between two metals on one substrate": "an error of 0.44 eV, against a bar of 0.40 and 0.38 for predicting no change", "work of separation": "an error in a change of 1.04 J/m², against a bar of 0.45 and 0.54 for predicting no change"}}, "known_limit": "Against measurements of liquid metals on crystals with a gap, this method's works of separation did worse than predicting no change. They are those of ideal, clean faces, and can be many times the measured ones, above all on diamond, SiC and nitrides.", "warnings": ["Nothing tests how far the two crystals would react in time, or whether this interface could be grown. Other faces, endings or oxygen contents can give very different values."], "caution": "Some of these results are doubtful; see the notes after them.", "substrate": {"formula": "VS4", "space_group": "C2/c", "lattice_lengths_A": [12.632, 10.431, 6.786], "face": "(010)", "cells_in_the_ending": 1, "outer_planes_before_relaxing": "S₂, S₄ at 0.9 Å, S₂ at 1.4 Å, V₄ at 1.9 Å", "on_the_relaxed_bare_face": "each element's outermost atom lies at a depth of 0.0 Å for S and 1.9 Å for V", "hse06_gap_eV": 1.56, "r2scan_rvv10_gap_without_spin_orbit_coupling_eV": 1.04, "spin_orbit_coupling_included": false, "bare_ionisation_energy_eV": 5.15, "bare_electron_affinity_eV": 3.6}, "film": {"formula": "Al", "space_group": "Fm-3m", "lattice_lengths_A": [3.978, 3.978, 3.978], "face": "(110)", "cells_in_the_ending": 1, "outer_planes_before_relaxing": "Al, Al at 1.4 Å, Al at 2.8 Å", "note": "The lattice lengths are the unstrained crystal's, and the bare levels the strained film's.", "bare_work_function_eV": 4.23}, "fit": "7 cells of Al(110) on 1 of VS₄(010), with [1-1-1] along [001], in 79.6 Å² and 163 atoms; the film is strained by +3.3% and −1.6% in the plane and −0.4% along its normal", "values": {"electron_barrier_eV": 1.0, "hole_barrier_eV": 0.56, "work_of_separation_J_per_m2": 1.45, "shortest_distance_across_A": 2.26, "interface_dipole_eV": -0.36}, "standard_errors": {}, "definitions": {"electron_barrier_eV": "The substrate's conduction edge less the Fermi level.", "hole_barrier_eV": "The Fermi level less the substrate's valence edge.", "work_of_separation_J_per_m2": "The energy to part the interface into two relaxed slabs, with the film still strained.", "shortest_distance_across_A": "The shortest distance between an atom of the substrate and one of the film.", "interface_dipole_eV": "How far joining raises the film's levels against the substrate's, from where a common vacuum level puts them."}, "search": ["the learned potential PET-MAD, with D3's dispersion, relaxed 32 placings, and has a work of separation of 1.51 J/m² for this one", "VS₄ ends, before relaxing and in one cell of its face, in S₂, S₄ at 0.9 Å, S₂ at 1.4 Å, V₄ at 1.9 Å"], "other_endings": [], "bonding": "shortest distance across 2.26 Å (Al–S, the film's atom first); contacts within 1.17 times their covalent radii and 0.7 Å of both atoms' shortest: Al–S 17.6 per nm² at 2.26–2.47 Å", "structure": {"cell_A": [[6.786, 0.0, 0.0], [2.114, 11.736, 0.0], [0.0, 0.0, 51.2]], "symbols": "S S S S S S S S V V V V S S S S S S S S S S S S S S S S V V V V S S S S S S S S S S S S S S S S V V V V S S S S S S S S S S S S S S S S V V V V S S S S S S S S S S S S S S S S V V V V S S S S S S S S Al Al Al Al Al Al Al Al Al Al Al Al Al Al Al Al Al Al Al Al Al Al Al Al Al Al Al Al Al Al Al Al Al Al Al Al Al Al Al Al Al Al Al Al Al Al Al Al Al Al Al Al Al Al Al Al Al Al Al Al Al Al Al", "substrate_atoms": 100, "positions_from_the_learned_potential_A": [[5.3, 2.98, 6.77], [6.99, 8.77, 6.76], [7.66, 5.46, 7.64], [4.63, 6.29, 7.65], [3.53, 0.15, 7.69], [8.77, 11.6, 7.69], [3.78, 3.26, 8.09], [1.73, 8.48, 8.07], [5.86, 4.3, 8.66], [6.44, 7.45, 8.66], [5.37, 1.59, 8.69], [6.93, 10.16, 8.69], [0.65, 2.62, 9.25], [4.87, 9.13, 9.26], [7.72, 5.72, 9.64], [4.58, 6.04, 9.66], [3.57, 0.41, 9.7], [8.73, 11.34, 9.7], [5.93, 2.93, 10.59], [6.38, 8.82, 10.58], [2.94, 8.84, 11.92], [2.57, 2.9, 11.92], [5.33, 11.35, 12.81], [0.17, 0.39, 12.81], [1.19, 6.03, 12.83], [4.32, 5.71, 12.83], [8.25, 9.13, 13.27], [4.05, 2.61, 13.27], [3.53, 10.15, 13.81], [1.98, 1.59, 13.81], [3.04, 7.45, 13.84], [2.47, 4.28, 13.84], [5.1, 8.48, 14.38], [7.19, 3.26, 14.38], [5.37, 11.58, 14.81], [0.13, 0.16, 14.81], [1.23, 6.26, 14.84], [4.28, 5.48, 14.84], [3.62, 8.76, 15.73], [1.88, 2.97, 15.73], [5.28, 2.97, 17.13], [7.02, 8.76, 17.13], [7.67, 5.48, 18.03], [4.62, 6.26, 18.03], [3.53, 0.16, 18.05], [8.77, 11.58, 18.05], [3.8, 3.26, 18.48], [1.71, 8.48, 18.48], [5.86, 4.28, 19.03], [6.43, 7.45, 19.03], [5.37, 1.59, 19.05], [6.92, 10.15, 19.05], [0.65, 2.61, 19.59], [4.85, 9.13, 19.59], [7.71, 5.71, 20.03], [4.58, 6.03, 20.03], [3.57, 0.39, 20.05], [8.73, 11.35, 20.05], [5.96, 2.9, 20.95], [6.33, 8.84, 20.95], [2.94, 8.84, 22.35], [2.57, 2.9, 22.35], [5.33, 11.35, 23.24], [0.17, 0.39, 23.24], [1.19, 6.03, 23.26], [4.32, 5.71, 23.26], [8.25, 9.13, 23.7], [4.05, 2.61, 23.7], [3.53, 10.15, 24.24], [1.98, 1.59, 24.24], [3.04, 7.45, 24.27], [2.47, 4.28, 24.27], [5.1, 8.48, 24.81], [7.19, 3.26, 24.81], [5.37, 11.58, 25.24], [0.13, 0.16, 25.24], [1.23, 6.26, 25.27], [4.28, 5.48, 25.27], [3.62, 8.76, 26.16], [1.88, 2.97, 26.16], [4.7, 2.9, 27.59], [6.6, 8.42, 27.88], [7.66, 5.16, 28.29], [4.73, 6.15, 29.28], [5.5, 11.57, 28.7], [7.46, 11.34, 28.24], [3.58, 3.27, 29.24], [1.63, 8.45, 28.85], [5.88, 3.92, 29.41], [6.71, 6.9, 29.59], [5.03, 1.52, 29.59], [6.65, 9.7, 29.85], [7.14, 2.01, 29.14], [4.37, 9.71, 31.01], [1.08, 5.01, 30.32], [4.21, 6.31, 32.46], [1.55, 1.57, 31.74], [7.25, 11.57, 31.46], [5.4, 3.02, 31.61], [7.11, 7.99, 31.58], [4.08, 9.44, 44.44], [8.59, 10.28, 43.15], [6.45, 1.07, 41.68], [8.59, 10.29, 40.32], [4.08, 9.45, 38.89], [8.6, 10.31, 37.5], [4.06, 9.46, 36.16], [8.63, 10.3, 34.65], [4.14, 9.36, 33.3], [4.14, 4.41, 44.44], [1.87, 5.25, 43.15], [1.84, 7.77, 41.68], [1.87, 5.26, 40.32], [4.14, 4.42, 38.89], [1.86, 5.26, 37.48], [4.1, 4.45, 36.06], [1.79, 5.36, 34.57], [4.18, 4.17, 33.26], [1.84, 7.77, 44.44], [6.35, 8.61, 43.15], [6.32, 11.13, 41.68], [6.35, 8.61, 40.32], [1.84, 7.78, 38.89], [6.35, 8.61, 37.51], [1.85, 7.77, 36.13], [6.36, 8.73, 34.77], [1.89, 7.89, 33.32], [1.9, 2.74, 44.44], [6.41, 3.58, 43.15], [6.39, 6.1, 41.68], [6.42, 3.58, 40.32], [1.9, 2.75, 38.89], [6.39, 3.59, 37.47], [1.9, 2.71, 36.21], [6.43, 3.65, 34.71], [1.99, 2.83, 33.59], [6.38, 6.09, 44.44], [4.11, 6.93, 43.15], [4.08, 9.45, 41.68], [4.11, 6.94, 40.32], [6.39, 6.1, 38.89], [4.11, 6.93, 37.56], [6.36, 6.13, 36.09], [4.1, 6.95, 34.77], [6.38, 6.38, 33.3], [6.44, 1.06, 44.44], [4.17, 1.9, 43.15], [4.14, 4.42, 41.68], [4.18, 1.91, 40.32], [6.45, 1.07, 38.89], [4.22, 1.9, 37.52], [6.53, 1.04, 35.92], [4.19, 1.83, 34.79], [6.33, 1.23, 33.0], [6.32, 11.12, 44.44], [1.93, 0.22, 43.15], [1.9, 2.74, 41.68], [1.93, 0.23, 40.32], [6.32, 11.13, 38.89], [1.93, 0.23, 37.5], [6.38, 11.15, 36.12], [2.07, 0.06, 34.64], [5.06, 11.56, 32.1]], "relaxed_positions_A": [[5.3, 2.98, 6.77], [6.99, 8.77, 6.76], [7.66, 5.46, 7.64], [4.63, 6.29, 7.65], [3.53, 0.15, 7.69], [8.77, 11.6, 7.69], [3.78, 3.26, 8.09], [1.73, 8.48, 8.07], [5.86, 4.3, 8.66], [6.44, 7.45, 8.66], [5.37, 1.59, 8.69], [6.93, 10.16, 8.69], [0.65, 2.62, 9.25], [4.87, 9.13, 9.26], [7.72, 5.72, 9.64], [4.58, 6.04, 9.66], [3.57, 0.41, 9.7], [8.73, 11.34, 9.7], [5.93, 2.93, 10.59], [6.38, 8.82, 10.58], [2.94, 8.84, 11.92], [2.57, 2.9, 11.92], [5.33, 11.35, 12.81], [0.17, 0.39, 12.81], [1.19, 6.03, 12.83], [4.32, 5.71, 12.83], [8.25, 9.13, 13.27], [4.05, 2.61, 13.27], [3.53, 10.15, 13.81], [1.98, 1.59, 13.81], [3.04, 7.45, 13.84], [2.47, 4.28, 13.84], [5.1, 8.48, 14.38], [7.19, 3.26, 14.38], [5.37, 11.58, 14.81], [0.13, 0.16, 14.81], [1.23, 6.26, 14.84], [4.28, 5.48, 14.84], [3.62, 8.76, 15.73], [1.88, 2.97, 15.73], [5.28, 2.97, 17.13], [7.02, 8.76, 17.13], [7.67, 5.48, 18.03], [4.62, 6.26, 18.03], [3.53, 0.16, 18.05], [8.77, 11.58, 18.05], [3.8, 3.26, 18.48], [1.71, 8.48, 18.48], [5.86, 4.28, 19.03], [6.43, 7.45, 19.03], [5.37, 1.59, 19.05], [6.92, 10.15, 19.05], [0.65, 2.61, 19.59], [4.85, 9.13, 19.59], [7.71, 5.71, 20.03], [4.58, 6.03, 20.03], [3.57, 0.39, 20.05], [8.73, 11.35, 20.05], [5.96, 2.9, 20.95], [6.33, 8.84, 20.95], [2.94, 8.84, 22.35], [2.57, 2.9, 22.35], [5.33, 11.35, 23.24], [0.17, 0.39, 23.24], [1.19, 6.03, 23.26], [4.32, 5.71, 23.26], [8.25, 9.13, 23.7], [4.05, 2.61, 23.7], [3.53, 10.15, 24.24], [1.98, 1.59, 24.24], [3.04, 7.45, 24.27], [2.47, 4.28, 24.27], [5.1, 8.48, 24.81], [7.19, 3.26, 24.81], [5.37, 11.58, 25.24], [0.13, 0.16, 25.24], [1.23, 6.26, 25.27], [4.28, 5.48, 25.27], [3.62, 8.76, 26.16], [1.88, 2.97, 26.16], [4.78, 2.96, 27.57], [6.54, 8.36, 27.95], [7.73, 5.15, 28.35], [4.74, 6.12, 29.48], [5.52, 11.58, 28.71], [7.48, 11.3, 28.28], [3.63, 3.27, 29.2], [1.6, 8.41, 28.84], [5.9, 4.01, 29.42], [6.76, 6.84, 29.67], [5.1, 1.54, 29.56], [6.63, 9.68, 29.9], [7.17, 2.04, 29.17], [4.41, 9.73, 31.09], [1.15, 4.96, 30.37], [4.34, 6.24, 32.56], [1.62, 1.6, 31.72], [7.29, 11.59, 31.46], [5.38, 3.03, 31.56], [7.2, 8.02, 31.62], [4.08, 9.47, 44.56], [8.59, 10.31, 43.27], [6.45, 1.1, 41.8], [8.6, 10.32, 40.44], [4.09, 9.48, 39.01], [8.59, 10.34, 37.63], [4.04, 9.49, 36.24], [8.57, 10.43, 34.73], [4.08, 9.44, 33.38], [4.14, 4.44, 44.56], [1.87, 5.28, 43.27], [1.85, 7.8, 41.8], [1.88, 5.29, 40.44], [4.15, 4.45, 39.01], [1.87, 5.27, 37.61], [4.12, 4.46, 36.14], [1.82, 5.34, 34.65], [4.21, 4.1, 33.29], [1.84, 7.8, 44.56], [6.35, 8.64, 43.27], [6.33, 11.16, 41.8], [6.36, 8.64, 40.44], [1.85, 7.8, 39.01], [6.34, 8.63, 37.62], [1.83, 7.8, 36.25], [6.34, 8.73, 34.87], [1.84, 8.01, 33.47], [1.9, 2.77, 44.56], [6.42, 3.61, 43.27], [6.39, 6.13, 41.8], [6.42, 3.61, 40.44], [1.91, 2.77, 39.01], [6.4, 3.62, 37.58], [1.92, 2.74, 36.28], [6.44, 3.61, 34.78], [1.97, 2.82, 33.61], [6.38, 6.12, 44.56], [4.11, 6.96, 43.27], [4.09, 9.48, 41.8], [4.12, 6.96, 40.44], [6.39, 6.13, 39.01], [4.12, 6.95, 37.63], [6.37, 6.12, 36.18], [4.08, 6.98, 34.79], [6.48, 6.39, 33.33], [6.45, 1.09, 44.56], [4.18, 1.93, 43.27], [4.15, 4.45, 41.8], [4.18, 1.94, 40.44], [6.45, 1.1, 39.01], [4.22, 1.93, 37.61], [6.51, 1.08, 36.12], [4.2, 1.78, 34.81], [6.36, 1.31, 32.97], [6.32, 11.15, 44.56], [1.93, 0.25, 43.27], [1.91, 2.77, 41.8], [1.94, 0.26, 40.44], [6.33, 11.16, 39.01], [1.95, 0.26, 37.62], [6.35, 11.16, 36.23], [2.02, 0.1, 34.76], [5.13, 11.6, 32.18]], "largest_force_eV_per_A": 0.032}, "notes_on_the_results": {"warnings": ["The joined cell has rearranged, moving an atom of S in VS₄ by 2.6 Å and an atom of Al in Al by 1.8 Å, and another search could end elsewhere.", "The crystals have begun to react or mix, and the values include that. These atoms have lost at least half of their shortest bonds to their own crystal, and are bonded to the other: 6 S of VS₄ (from S to Al)."]}, "run_times": ["structure search with the learned potential PET-MAD and D3 (163 atoms): 399 s on 16 vCPUs (AMD EPYC).", "r²SCAN+rVV10 potentials and edges of a bulk crystal in our DFT code (20 atoms): 10 s on 16 vCPUs (AMD EPYC).", "HSE06 band edges of a bulk crystal in our DFT code (20 atoms): 15 s on 16 vCPUs (AMD EPYC).", "r²SCAN+rVV10 relaxation of a slab in our DFT code, 3 runs (63 to 163 atoms): 48 to 470 s each on 16 vCPUs (AMD EPYC, Intel Xeon).", "r²SCAN+rVV10 single point of a slab in our DFT code (163 atoms): 174 s on 60 vCPUs (AMD EPYC).", "r²SCAN+rVV10 single point of a slab in our DFT code, 2 runs (63 to 100 atoms): 70 to 104 s each on 16 vCPUs (AMD EPYC, Intel Xeon)."]}